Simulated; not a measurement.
{"series": "Adsorption of N2O on hydroxylated HfO₂", "what_changes": "its form and face", "about": "These values are gathered from the members' own records, and the series may have further members that aren't given here. A pair of members is compared in the methods that have both. The methods disagree on it if two put it in opposite orders, each by more than any stated margin, and it's otherwise too close to tell if one is within that margin. Signs are counted likewise. A percentage is null where the mean size is within the margin. Agreement between methods doesn't show that they're right.", "quantities": [{"quantity": "adsorption energy, in eV", "methods_and_checks": ["Plane-wave PAW DFT, with one adsorbate in a periodic slab's cell. A learned potential proposed the poses, r²SCAN+rVV10 relaxed the best, and the other functionals took its lowest structure, which they relaxed again on metals and left as it was elsewhere, so another form may be lower in them. Each value is for the lowest structure found in which the adsorbate stays whole, counted from the clean slab and the free adsorbate, and is negative for binding. A member that reacted in every start, or in effect in its lowest structure, is missing. Reactions weren't searched for and no barrier was calculated, so a member with no remark on a lower product may be only metastable too. Members can also differ in their cell, as each one's coverage shows, and unlike surfaces in their slab's thickness and in how fully they're ended."], "members": [{"member": "hydroxylated monoclinic HfO₂(-111), with 2.3 terminal OH and 2.3 bridging OH per nm²", "note": "0.8 per nm²; O bonded to the surface's Hf at 2.50 Å; its class is unchecked against measurements", "r²SCAN+rVV10": -0.62, "rev-vdW-DF2": -0.46, "RPBE-D3": -0.35, "HSE06-D3": -0.56, "ωB97M-V": -0.7}, {"member": "hydroxylated monoclinic HfO₂(001), with 7.6 bridging OH per nm²", "note": "0.9 per nm²; O bonded to the surface's Hf at 2.59 Å; its class is unchecked against measurements", "r²SCAN+rVV10": -0.41, "rev-vdW-DF2": -0.27, "RPBE-D3": -0.15, "HSE06-D3": -0.34, "ωB97M-V": -0.45}, {"member": "amorphous HfO₂ with 6.7 OH per nm²", "note": "0.8 per nm²; N bonded to the surface's Hf at 2.83 Å, reaching below the outermost atoms; its class is unchecked against measurements", "r²SCAN+rVV10": -0.48, "rev-vdW-DF2": -0.35, "RPBE-D3": -0.34, "HSE06-D3": -0.44, "ωB97M-V": -0.48}], "agreement": {"margin": 0.05, "all methods": {"on_each_member's_sign": {"agree": 3, "disagree": 0}, "on_each_pair's_order": {"agree": 1, "disagree": 0, "too_close_to_tell": 2}}, "rev-vdW-DF2 against r²SCAN+rVV10": {"on_each_member's_sign": {"agree": 3, "disagree": 0}, "on_each_pair's_order": {"agree": 3, "disagree": 0}, "mean_difference": 0.143, "mean_absolute_difference_as_percent_of_the_mean_size": 28.5, "mean_absolute_difference_in_changes_between_members_as_percent_of_their_mean_size": 14.3}, "RPBE-D3 against r²SCAN+rVV10": {"on_each_member's_sign": {"agree": 3, "disagree": 0}, "on_each_pair's_order": {"agree": 2, "disagree": 0, "too_close_to_tell": 1}, "mean_difference": 0.223, "mean_absolute_difference_as_percent_of_the_mean_size": 44.4, "mean_absolute_difference_in_changes_between_members_as_percent_of_their_mean_size": 61.9}, "HSE06-D3 against r²SCAN+rVV10": {"on_each_member's_sign": {"agree": 3, "disagree": 0}, "on_each_pair's_order": {"agree": 3, "disagree": 0}, "mean_difference": 0.0567, "mean_absolute_difference_as_percent_of_the_mean_size": 11.3, "mean_absolute_difference_in_changes_between_members_as_percent_of_their_mean_size": 14.3}, "ωB97M-V against r²SCAN+rVV10": {"on_each_member's_sign": {"agree": 3, "disagree": 0}, "on_each_pair's_order": {"agree": 2, "disagree": 0, "too_close_to_tell": 1}, "mean_difference": -0.04, "mean_absolute_difference_as_percent_of_the_mean_size": 7.9, "mean_absolute_difference_in_changes_between_members_as_percent_of_their_mean_size": 38.1}}}]}